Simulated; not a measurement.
{"property": "local vibrational modes of a defect", "host": "zinc-blende GaAs", "formula": "GaAs", "defect": "B on a site of Ga paired with an interstitial H", "symbol": "B_Ga–H_i", "charge": "+1", "space_group_of_the_host": "F-43m", "series": ["Local modes of an interstitial H paired with another defect, in zinc-blende GaAs", "Local modes of B_Ga–H_i in zinc-blende GaAs, by charge", "Local modes of B_Ga–H_i(+1) across hosts"], "method": "Every value is calculated by DFT, and not measured, in the plane-wave PAW program VASP 6.6.1, and is in the meta-GGA r²SCAN unless it's under another method's name. The cell has 64 sites, on the lattice of r²SCAN in our DFT code, with a shifted 2×2×2 k-mesh, a cutoff of 500 eV and the PAW files As_GW, B_GW, Ga_d_GW and H_GW. Its charge has a uniform background, and its forces no correction for that. Each run began with a rough one in PBEsol, from neutral atoms, whose mismatch in charge can set off a BRMIX warning there. The form and spin that it starts from were the lowest at this charge in HSE06, in a search of many sites, shapes and spins in our DFT code, on an earlier build, in which this charge is stable for some Fermi levels. That leaves out states whose carrier spreads into the host's bands. Such a search misses a lower form in about 4% of cases. r²SCAN relaxed that start, and moved each light atom (H#2 and B#1) by ±0.02 Å along three axes. The other force constants began as the perfect supercell's in r²SCAN, with guessed springs for new bonds. Those that a local mode needs were then calculated, by further moves along it, until at least 95% of it lay along calculated moves. That analysis is by our own code. To compare methods, r²SCAN, the screened hybrid HSE06 and the GGAs PBEsol and RPBE were each set to relax the defect in a cell of 64 sites with one k-point, and to move it there along the highest of those modes, up to three (only the highest of a degenerate set), allowing for a small change in their shape. All keep that one lattice. Each method's own would change its values. A stretch's anharmonic levels solve Schrödinger's equation on r²SCAN's curve along that mode alone. That leaves out its coupling to bends, rotation and the neighbours' own motion, which matters most for H between two atoms or in a strong hydrogen bond. There is no dispersion term, spin–orbit coupling, temperature or zero-point expansion of the lattice.", "lab_check": "For modes of H, r²SCAN passed a check against 43 measured lines, mostly stretches, in Si, Ge, III–V and II–VI compounds and oxides. Taking the anharmonic fundamental where one is given, it was 3.3% off on average and 12% at worst, and its changes between defects in one host were 15% off, with the right sign in all 61 that were over 3%. Ten of those stretches have only a harmonic value, which was 5% too high on average. With the same anharmonic shifts, HSE06 was about 4% off (mostly too high), PBEsol 6% (mostly too low) and RPBE 3%. For modes of heavier atoms, r²SCAN passed a check against 45 measured lines in semiconductors, with none in an oxide. It found no mode for one. Its harmonic values of the rest were 2.0% off on average and 9% at worst, and its changes between defects in one host were 8% off, with the right sign in 269 of the 270 that were over 3%. HSE06 was about 2% off, and PBEsol and RPBE 3 to 4% too low. Over both H and heavier atoms, 45 isotope shifts were 4.6% off. Most of the measured lines were read in abstracts, reviews and tables, and no mode in a gap of the host's bands was among them.", "known_error": "No larger cell was tried in this host. In silicon, a cell of this size with this k-mesh mostly gave wavenumbers up to 3% lower than one of 216 sites, and another structure for H beside Pt or Ag. Harder PAW files at 950 eV changed 115 defects' modes by 0.5% on average and 7% at most. Moving every atom changed three defects' by at most 0.2%. A mode near a band's edge can count as local in one cell and not in another, and one can be missed if it's weakly localised, above all in a gap, or if it lies mostly on a displaced neighbour. Under 1,000 cm⁻¹ HSE06's values, which come from its forces, are now and then rough. ", "definitions": "A local mode here lies outside the perfect crystal's phonon bands (over 1% above their top, or in a gap and 2.5% clear of them), and has at least 30% of its kinetic energy on the light atoms and their neighbours. The defect's other atoms may have modes of their own, which are given apart, and only where they were calculated and lie over 2% above the bands. The point group is that of the atoms within about 3 Å of the defect, to 0.05 Å. Modes that it makes degenerate are given as one, at their mean, since the cell's shape and its k-points can split them, and can lower the point group too. Wavenumbers are harmonic unless they're called anharmonic, and are for each element's commonest isotope. Whether a mode shows in infrared absorption or Raman scattering isn't calculated. A light atom's force constants and own wavenumbers are with every other atom held, along its three principal axes, and aren't lines of a spectrum. Its quartiles are those of the wavenumbers among which its kinetic energy along that axis is shared once all atoms move. Inside the host's bands these are rough, since they rest mostly on the perfect crystal's force constants, and are no sharp lines. A small v is a vacancy.", "notes": ["In the search r²SCAN preferred a somewhat different structure, so in r²SCAN this one may be metastable."], "structure_in_r²SCAN": {"shape": "One B lies on a 4-fold site of Ga, with 4 As at 2.14 to 2.18 Å. One H lies between the sites, with 1 As at 1.54 Å. Those two atoms are 2.84 Å apart. Of the host's other atoms, these have drawn apart: Ga–As from 2.45 to 3.41 Å.", "point_group": "Cs", "atoms_Å": {"B#1": "0.000 0.000 0.000", "H#2": "-0.444 1.988 -1.983", "As#3": "-1.414 1.136 -1.137", "Ga#4": "0.283 3.227 -3.228", "As#5": "-1.264 -1.228 1.228", "As#6": "1.257 -1.187 -1.322", "As#7": "1.257 1.321 1.186"}, "largest_force_left_eV/Å": 0.006}, "electrons_in_r²SCAN": {"net_spin_μB": 0, "least_gap_within_one_spin_at_the_k_point_eV": 1.51, "energies_of_other_net_spins_above_it_unrelaxed_with_64_sites_and_one_k_point_eV": {"2 μB": 1.47}}, "top_of_the_host's_phonon_bands_in_r²SCAN": "285 cm⁻¹, from the force constants of a perfect cell of 216 sites. Those lack the long-range field of the longest longitudinal optical waves, which may lie higher, or in a gap. Without that field a gap among the optical bands can also close, and a mode in it then isn't listed.", "local_modes": [{"r²SCAN_wavenumber_cm⁻¹": 2014, "degeneracy": 1, "lies": "606% above the host's phonon bands", "motion": "It mainly stretches As#3–H#2.", "shares_of_its_kinetic_energy": {"H#2": 0.99}, "moves_for_a_longest_of_1": {"H#2": "0.61 0.56 -0.56"}, "changes_of_bonds_with_those_moves": {"H#2–As#3": 1.01, "H#2–Ga#4": -0.96}, "direction_of_H#2's_move": "3° from a ⟨111⟩ direction", "isotopes_in_r²SCAN": [{"change": "D in place of H at H#2", "wavenumber_cm⁻¹": 1432, "shift_cm⁻¹": -582.2, "ratio_of_H's_to_D's": 1.407}], "anharmonic_in_r²SCAN": {"fundamental_cm⁻¹": "not given, as the stretch pulls on the neighbours too hard for one coordinate to describe it, which makes its harmonic value rough too", "change_in_As#3–H#2_in_Å_and_energy_in_eV": ["-0.330 1.455", "-0.165 0.268", "0.000 0.000", "0.165 0.160", "0.330 0.555", "0.495 1.204"]}, "by_method_with_64_sites_and_one_k_point_cm⁻¹": {"r²SCAN": 2044, "HSE06": 2085, "PBEsol": 1946, "RPBE": 2001}, "methods'_range_as_%_of_their_mean": 6.9}, {"r²SCAN_wavenumber_cm⁻¹": 617, "degeneracy": 1, "lies": "116% above the host's phonon bands", "motion": "It's shared by B#1 and H#2.", "shares_of_its_kinetic_energy": {"H#2": 0.67, "B#1": 0.3}, "moves_for_a_longest_of_1": {"B#1": "0.14 0.10 -0.10", "H#2": "0.79 -0.44 0.44"}, "changes_of_bonds_with_those_moves": {"H#2–Ga#4": 0.28, "B#1–As#5": 0.21}, "direction_of_H#2's_move": "17° from a ⟨111⟩ direction", "isotopes_in_r²SCAN": [{"change": "D in place of H at H#2", "no_value": "It then mixes with other modes, or no longer counts as local."}, {"change": "¹⁰B in place of ¹¹B at B#1", "wavenumber_cm⁻¹": 627, "shift_cm⁻¹": 10.1}], "by_method_with_64_sites_and_one_k_point_cm⁻¹": {"r²SCAN": 614, "HSE06": 638, "PBEsol": 583, "RPBE": 607}, "methods'_range_as_%_of_their_mean": 9.0}, {"r²SCAN_wavenumber_cm⁻¹": 522, "degeneracy": 1, "lies": "83% above the host's phonon bands", "shares_of_its_kinetic_energy": {"B#1": 0.94, "As#3": 0.04}, "moves_for_a_longest_of_1": {"B#1": "0.66 -0.53 0.53", "H#2": "0.11 -0.05 0.05", "As#3": "-0.05 0.04 -0.04"}, "changes_of_bonds_with_those_moves": {"B#1–As#3": 1.08, "B#1–As#5": -0.24, "B#1–As#7": -0.37, "B#1–As#6": -0.37}, "direction_of_B#1's_move": "6° from a ⟨111⟩ direction", "isotopes_in_r²SCAN": [{"change": "¹⁰B in place of ¹¹B at B#1", "wavenumber_cm⁻¹": 546, "shift_cm⁻¹": 23.8}], "by_method_with_64_sites_and_one_k_point_cm⁻¹": {"r²SCAN": 512, "HSE06": 539, "PBEsol": 513, "RPBE": 531}, "methods'_range_as_%_of_their_mean": 5.3}, {"r²SCAN_wavenumber_cm⁻¹": 492, "degeneracy": 1, "lies": "73% above the host's phonon bands", "shares_of_its_kinetic_energy": {"B#1": 0.93, "As#6": 0.02, "As#7": 0.02}, "moves_for_a_longest_of_1": {"B#1": "0.00 0.71 0.71", "H#2": "0.00 -0.08 -0.08", "As#6": "0.02 -0.04 -0.04", "As#7": "-0.02 -0.04 -0.04"}, "changes_of_bonds_with_those_moves": {"B#1–As#7": -0.87, "B#1–As#6": 0.87}, "direction_of_B#1's_move": "0° from a ⟨110⟩ direction", "isotopes_in_r²SCAN": [{"change": "¹⁰B in place of ¹¹B at B#1", "wavenumber_cm⁻¹": 515, "shift_cm⁻¹": 22.4}]}, {"r²SCAN_wavenumber_cm⁻¹": 471, "degeneracy": 1, "lies": "65% above the host's phonon bands", "motion": "It's shared by B#1 and H#2.", "shares_of_its_kinetic_energy": {"B#1": 0.63, "H#2": 0.3, "As#5": 0.05}, "moves_for_a_longest_of_1": {"B#1": "0.34 0.20 -0.19", "H#2": "-0.78 0.44 -0.45"}, "changes_of_bonds_with_those_moves": {"H#2–Ga#4": -0.29, "B#1–As#5": 0.47, "B#1–As#7": -0.23, "B#1–As#6": -0.23}, "direction_of_B#1's_move": "16° from a ⟨111⟩ direction", "isotopes_in_r²SCAN": [{"change": "D in place of H at H#2", "wavenumber_cm⁻¹": 387, "shift_cm⁻¹": -84.2, "ratio_of_H's_to_D's": 1.218}, {"change": "¹⁰B in place of ¹¹B at B#1", "wavenumber_cm⁻¹": 484, "shift_cm⁻¹": 13.4}]}, {"r²SCAN_wavenumber_cm⁻¹": 414, "degeneracy": 1, "lies": "45% above the host's phonon bands", "motion": "H#2 moves across its bonds to As#3 and Ga#4: a bend, or wag.", "shares_of_its_kinetic_energy": {"H#2": 0.91, "As#3": 0.03}, "moves_for_a_longest_of_1": {"H#2": "0.00 -0.71 -0.71"}, "direction_of_H#2's_move": "0° from a ⟨110⟩ direction", "isotopes_in_r²SCAN": [{"change": "D in place of H at H#2", "wavenumber_cm⁻¹": 313, "shift_cm⁻¹": -100.5, "ratio_of_H's_to_D's": 1.321}]}], "light_atoms_in_r²SCAN": [{"atom": "H#2", "neighbours_Å": {"As#3": 1.543, "Ga#4": 1.901}, "angle_between_them_°": 164, "principal_axes": [{"axis": "-0.61 -0.56 0.56", "force_constant_eV/Å²": 14.9, "own_wavenumber_cm⁻¹": 2004, "quartiles_cm⁻¹": [2010, 2010, 2010]}, {"axis": "-0.79 0.43 -0.44", "force_constant_eV/Å²": 1.19, "own_wavenumber_cm⁻¹": 566, "quartiles_cm⁻¹": [470, 620, 620]}, {"axis": "0.00 0.71 0.71", "force_constant_eV/Å²": 0.59, "own_wavenumber_cm⁻¹": 400, "quartiles_cm⁻¹": [410, 410, 410]}], "harmonic_zero_point_energy_saved_by_D_meV": 53}, {"atom": "B#1", "neighbours_Å": {"As#3": 2.141, "As#5": 2.148, "As#7": 2.176, "As#6": 2.176}, "principal_axes": [{"axis": "0.03 -0.71 0.71", "force_constant_eV/Å²": 10.6, "own_wavenumber_cm⁻¹": 511, "quartiles_cm⁻¹": [470, 520, 520]}, {"axis": "-1.00 -0.02 0.02", "force_constant_eV/Å²": 10.2, "own_wavenumber_cm⁻¹": 503, "quartiles_cm⁻¹": [470, 520, 520]}, {"axis": "0.00 0.71 0.71", "force_constant_eV/Å²": 9.22, "own_wavenumber_cm⁻¹": 477, "quartiles_cm⁻¹": [490, 490, 490]}]}], "bonds_by_method_with_64_sites_and_one_k_point_Å": {"H#2–As#3": {"r²SCAN": 1.539, "HSE06": 1.535, "PBEsol": 1.562, "RPBE": 1.552}, "mean from B#1 to As#3, As#5, As#7 and As#6": {"r²SCAN": 2.159, "HSE06": 2.149, "PBEsol": 2.149, "RPBE": 2.145}}, "host_crystal": {"primitive_cell_Å": ["2.8340 -2.8341 0.0000", "-2.8340 0.0000 -2.8340", "2.8340 2.8341 0.0000"], "supercell_matrices": {"64 sites": [[2, 4, 2], [2, 0, 2], [2, 0, -2]]}}, "run_times": ["r²SCAN relaxation, force constants and local modes, in VASP, in the small cell, on a 2×2×2 k-mesh (65 atoms): 6,277 s on 32 vCPUs (Intel Xeon).", "r²SCAN relaxation and displacements, in VASP, in the small cell (65 atoms): 1,422 s on 16 vCPUs (AMD EPYC).", "HSE06 relaxation and displacements, in VASP, in the small cell (65 atoms): 2,521 s on 32 vCPUs (AMD EPYC).", "PBEsol relaxation and displacements, in VASP, in the small cell (65 atoms): 430 s on 16 vCPUs (AMD EPYC).", "RPBE relaxation and displacements, in VASP, in the small cell (65 atoms): 470 s on 16 vCPUs (Intel Xeon).", "r²SCAN single point at another spin, in VASP, in the small cell (65 atoms): 134 s on 32 vCPUs (Intel Xeon)."]}